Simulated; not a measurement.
{"formula": "Sr2BeSi2O7", "space_group": "P-42_1m", "property": "orbital make-up of the electronic states", "method": {"name": "r²SCAN, with Löwdin's projections of the states", "program": "our DFT code", "known_error": "In our tests on 61 crystals, our DFT code and VASP agreed within 0.05 eV on a centre and 1 point on a share nine times in ten, but another choice of orbitals often changes a share by 10 to 60% of itself, and typically moves a centre by 0.1 eV, or by 0.3 for an early metal's d and 0.7 for a metal's p."}, "notes": ["Our DFT code projects the states on free atoms' orbitals, made orthogonal by Löwdin's method, and our own script averages over energy, so counts and shares are approximate.", "A shell's centre is the mean energy of the middle 80% of its filled states, over all its element's atoms, and its marks are the means around their 10% and 90% points. Its count includes its share of the bonds, so a formally empty shell has one too.", "What a shell has below the lowest energy that is counted, as in the 2s bands of N, O and F, is left out, so its count can be short.", "Energies are from the valence-band top, and states are counted down to −12 eV. A shell may have gaps between its marks, so its centre is a mean and needn't be a level. Weight in a distant band can pull a mark far out, and the centre too.", "The shares of the highest filled and the lowest empty state are means over any states that are degenerate with them. Those within 0.3 eV can differ, since a flatter band nearby can outweigh that state.", "The empty d shell of Sr is projected on for the shares, and not for the counts.", "The d shell of Sr is wide enough to take in part of the neighbours' states, so its weight in the filled states can be too high.", "The remaining notes are on the crystal's structure and ground state.", "The gap in r²SCAN is typically 20 to 30% too narrow, by our tests."], "caution": "Some of these results are doubtful; see the notes after them.", "values": {"filled_shells": {"Si 3p": {"electrons_per_atom": 0.9, "centre_eV": -3.74, "lower_mark_eV": -5.8, "upper_mark_eV": -1.7}, "O 2p": {"electrons_per_atom": 5.2, "centre_eV": -2.13, "lower_mark_eV": -4.9, "upper_mark_eV": -0.4}}, "shares_within_0.3_eV_of_the_valence_band_top_percent": {"O 2p": 96, "Sr 4d": 2, "the rest": 2}, "shares_within_0.3_eV_of_the_conduction_band_bottom_percent": {"Sr 4d": 7, "O 2p": 4, "Si 3p": 2, "the rest": 87}, "shares_of_the_highest_filled_state_percent": {"O 2p": 97, "Sr 4d": 1, "the rest": 1}, "shares_of_the_lowest_empty_state_percent": {"Sr 4d": 6, "O 2p": 2, "Si 3p": 1, "the rest": 91}}, "structure": {"cell": {"a": 7.578, "c": 5.228}, "sites": [["Sr", "4e", 0.1645, 0.6645, 0.4899], ["Be", "2a", 0, 0, 0], ["Si", "4e", 0.3545, 0.8545, 0.0353], ["O", "2c", 0, 0.5, 0.8488], ["O", "4e", 0.3603, 0.8603, 0.7293], ["O", "8f", 0.0827, 0.1694, 0.8319]], "relaxed_in": "r²SCAN", "starting_structure": "a guess, made by putting other elements into another crystal's structure, and relaxing or resizing it with learned potentials"}, "ground_state": {"method": "r²SCAN", "program": "our DFT code", "energy_above_hull_meV_per_atom": 2, "magnetic_order": "none"}, "notes_on_the_results": {"notes": ["The rest of the states lies in shells that aren't named, such as most elements' outer s, or in no orbital, as between the atoms. At the conduction-band bottom it is so large that the named shells are a poor description. Most metals' empty p shells aren't projected on, so their neighbours' counts and shares take in part of that weight."]}, "run_times": {"this_property": ["Our DFT code, r²SCAN single point with density of states, 2 runs (24 atoms, 80 k-points, 704-point k-mesh for the density of states): 69 to 78 s each on 16 vCPUs (Intel Xeon).", "Of these, the runs added for the analysis of the shells (methods run: r²SCAN) used 21 vCPU-minutes.", "Of these, the runs added for the analysis of the band edges (methods run: r²SCAN) used 18 vCPU-minutes.", "A calculation may also rest on runs that weren't added for it."]}}